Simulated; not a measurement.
{"formula": "GdNi2SiH", "space_group": "Cmcm", "property": "plasma frequency and Fermi velocity", "method": {"name": "r²SCAN", "program": "The DFT code and BoltzTraP2 26.3.1", "known_error": "In our tests on 28 metals, its plasma frequencies missed the measured ones by 13% in the median and were mostly too high, most of all in the magnets Fe and FeSn, at 1.7 and 2.6 times the measured."}, "notes": ["BoltzTraP2 interpolated the bands from 156 irreducible k-points. The sums over the Fermi surface are at 300 K, without spin–orbit coupling. The plasma frequency is Drude's, unscreened. All electrons are taken to have one mean free path λ, which isn't calculated. Correlations that make electrons heavier are left out.", "These are the figures of the magnetic order that is given, and can change much with that order.", "The remaining notes are on the crystal's structure and ground state.", "r²SCAN can choose the wrong magnetic order in a metal."], "caution": "The crystal's structure or ground state is in some doubt; see the notes after the results.", "values": {"plasma_frequency_eV": 3.45, "rms_fermi_velocity_1e5_m_per_s": 4.29, "resistivity_times_mean_free_path_1e-16_ohm_m2": 18.5, "lowest_plasma_frequency_eV": 2.46, "highest_plasma_frequency_eV": 4.08, "resistivity_times_mean_free_path_along_best_axis_1e-16_ohm_m2": 14.4, "resistivity_times_mean_free_path_along_worst_axis_1e-16_ohm_m2": 33.3}, "structure": {"cell": {"a": 3.753, "b": 10.21, "c": 6.615}, "sites": [["Gd", "4c", 0, 0.4376, 0.25], ["Ni", "8f", 0, 0.1678, 0.0581], ["Si", "4c", 0, 0.7201, 0.25], ["H", "4a", 0, 0, 0]], "relaxed_in": "r²SCAN", "starting_structure": "a guess, made by putting other elements into another crystal's structure, and relaxing or resizing it with learned potentials"}, "ground_state": {"method": "r²SCAN", "program": "dft", "energy_above_hull_meV_per_atom": 0, "magnetic_order": "antiferromagnetic", "kind_of_order_is_decided_in_this_method": false}, "notes_on_the_results": {"notes": ["The plasma frequency is 4.08 eV along a, 3.61 along c and 2.46 along b, with a root mean square of 3.45. On their own k-mesh, these sums have 0.31 states per eV and atom at the Fermi level.", "The resistivity times λ is 14.4 × 10⁻¹⁶ Ω m² along a, 15.9 along c and 33.3 along b, with a harmonic mean of 18.5.", "The remaining notes are on the crystal's structure and ground state.", "The magnetic order is undecided, since the lowest states are too close to rank with confidence."]}, "run_times": {"this_property": ["r²SCAN single point with band energies, 3 runs (20 atoms, 384 k-points, spin-polarised): from 19 s (bands at 60 k-points) to 2.6 min (bands at 320 k-points) on 16 vCPUs, summing to 3.4 min.", "BoltzTraP2, band interpolation and Boltzmann transport, 2 runs (20 atoms, 16 bands): 4 s (60 irreducible k-points) and 6 s (156 irreducible k-points) on 4 vCPUs (AMD EPYC).", "Together these used 55 vCPU-minutes."]}}